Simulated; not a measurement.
{"material": "I4/mmm Ca₄P₂O(001) on P6₃/mmc Na₃Sb(0001)", "family": "junctions of semiconductors and insulators", "design": {"substrate": "Na3Sb", "film": "Ca4P2O", "fit": 1}, "method": "One abrupt interface between two stoichiometric slabs in vacuum, at 0 K, with the film strained to the substrate. Indices are on the axes of each space group's standard setting. Each crystal was relaxed beforehand in r²SCAN+rVV10 in VASP. The learned potential PET-MAD ranked its faces and endings, and with D3 chose the arrangement, and but for magnetic metals and some other magnets set the film's thinning and inner displacements and each slab's far face, which DFT holds as they are. r²SCAN+rVV10 in our DFT code (PAW, 480 eV, dipole correction) relaxed up to 6 Å on each side of the interface, and the same atoms of each slab alone, for up to three pairs of endings. The values are those of the pair with the highest work of separation less the cost of its two cuts, which is the potential's less what the bare slabs gain in DFT. Band edges are those of the unstrained bulk crystals in HSE06, plus any spin–orbit shift from r²SCAN in VASP, lined up by the atoms' potentials in each slab's middle, and followed to the interface along any field there.", "check_against_measurements": {"summary": "The valence offsets were compared with published measurements on 103 pairs, whatever face was measured, and the conduction offsets on 40, many of them derived from measured gaps. They were 0.91 and 0.93 eV off (root mean square). Half of the valence offsets were within 0.38 eV, but 19 missed by over 1 eV, and the worst by 3.9 eV. Sorted afterwards, those with a face that is said to be made neutral by a partly filled plane, or with a warning of a field, did no better than predicting no change, and those with a gap of over 6 eV were about 1.2 eV off. The work and the dipole are unchecked. About a fifth of the library was added after this comparison: most of its magnets, ordered alloys and semimetals, every crystal of over 24 atoms, and those with Pr, Nd or a noble gas.", "properties": {"valence offset": {"bar": "missed, with a mean error in a change of 0.92 eV, against a bar of 0.35 and 1.76 for predicting no change", "least_change_taken_as_resolved": "0.95 eV"}, "conduction offset": {"bar": "missed, with a mean error in a change of 0.70 eV, against a bar of 0.35 and 1.42 for predicting no change", "least_change_taken_as_resolved": "0.95 eV"}}}, "known_limit": "Our DFT code often warns that a k-mesh, which is shifted off Γ, lacks the crystal's symmetry. For 107 bulk crystals with that warning, the HSE06 gaps were within 0.1 eV of VASP's. Its effect on the slabs is untested.", "warnings": ["Nothing tests how far the two crystals would react in time, or whether this interface could be grown. Other faces, endings or oxygen contents can give very different values."], "substrate": {"formula": "Na3Sb", "space_group": "P6_3/mmc", "lattice_lengths_A": [5.298, 5.298, 9.427], "face": "(0001)", "cells_in_the_ending": 1, "outer_planes_before_relaxing": "Na, NaSb at 1.6 Å", "on_the_relaxed_bare_face": "each element's outermost atom lies at a depth of 0.0 Å for Na and 1.4 Å for Sb", "hse06_gap_eV": 0.89, "r2scan_rvv10_gap_without_spin_orbit_coupling_eV": 0.99, "spin_orbit_coupling_included": true, "bare_ionisation_energy_eV": 3.05, "bare_electron_affinity_eV": 2.16}, "film": {"formula": "Ca4P2O", "space_group": "I4/mmm", "lattice_lengths_A": [4.483, 4.483, 15.008], "face": "(001)", "cells_in_the_ending": 1, "outer_planes_before_relaxing": "Ca, P at 0.6 Å, Ca₂O at 2.6 Å", "on_the_relaxed_bare_face": "each element's outermost atom lies at a depth of 0.0 Å for Ca, 0.4 Å for P and 2.4 Å for O", "note": "The lattice lengths are the unstrained crystal's, and the bare levels the strained film's.", "hse06_gap_eV": 2.04, "r2scan_rvv10_gap_without_spin_orbit_coupling_eV": 1.58, "spin_orbit_coupling_included": false, "bare_ionisation_energy_eV": 4.02, "bare_electron_affinity_eV": 1.98}, "fit": "6 cells of Ca₄P₂O(001) on 5 of Na₃Sb(0001), with [100] along [1-100], in 121.5 Å² and 226 atoms; the film is strained by +2.4% and −1.5% in the plane and +0.0% along its normal", "values": {"valence_offset_eV": -0.31, "conduction_offset_eV": 0.84, "work_of_separation_J_per_m2": 0.75, "shortest_distance_across_A": 2.73, "interface_dipole_eV": 0.66, "alignment": "straddling (type I), with the lower conduction edge in Na₃Sb and the higher valence edge in Na₃Sb"}, "standard_errors": {}, "definitions": {"valence_offset_eV": "The film's valence edge less the substrate's.", "conduction_offset_eV": "The film's conduction edge less the substrate's.", "work_of_separation_J_per_m2": "The energy to part the interface into two relaxed slabs, with the film still strained.", "shortest_distance_across_A": "The shortest distance between an atom of the substrate and one of the film.", "interface_dipole_eV": "How far joining raises the film's levels against the substrate's, from where a common vacuum level puts them."}, "search": ["the learned potential PET-MAD, with D3's dispersion, relaxed 32 placings, and has a work of separation of 0.91 J/m² for this one", "Na₃Sb ends, before relaxing and in one cell of its face, in Na, NaSb at 1.6 Å", "Ca₄P₂O ends, before relaxing and in one cell of its face, in Ca, P at 0.6 Å, Ca₂O at 2.6 Å"], "other_endings": [], "bonding": "shortest distance across 2.73 Å (P–Na, the film's atom first); contacts within 1.17 times their covalent radii and 0.7 Å of both atoms' shortest: P–Na 6.6 per nm² at 2.73–3.17 Å, Ca–Na 4.1 per nm² at 3.00–3.54 Å, Ca–Sb 4.1 per nm² at 3.32–3.54 Å", "structure": {"cell_A": [[0.0, 9.177, 0.0], [-13.245, -4.588, 0.0], [0.0, 0.0, 57.6]], "symbols": "Na Na Sb Na Na Na Sb Na Na Na Sb Na Na Na Sb Na Na Na Sb Na Na Na Sb Na Na Na Sb Na Na Na Sb Na Na Na Sb Na Na Na Sb Na Na Na Sb Na Na Na Sb Na Na Na Sb Na Na Na Sb Na Na Na Sb Na Na Na Sb Na Na Na Sb Na Na Na Sb Na Na Na Sb Na Na Na Sb Na Na Na Sb Na Na Na Sb Na Na Na Sb Na Na Na Sb Na Na Na Sb Na Ca P Ca Ca O P Ca Ca P Ca Ca O P Ca Ca P Ca Ca O P Ca Ca P Ca Ca O P Ca Ca P Ca Ca O P Ca Ca P Ca Ca O P Ca Ca P Ca Ca O P Ca Ca P Ca Ca O P Ca Ca P Ca Ca O P Ca Ca P Ca Ca O P Ca Ca P Ca Ca O P Ca Ca P Ca Ca O P Ca Ca P Ca Ca O P Ca Ca P Ca Ca O P Ca Ca P Ca Ca O P Ca Ca P Ca Ca O P Ca Ca P Ca Ca O P Ca Ca P Ca Ca O P Ca", "substrate_atoms": 100, "positions_from_the_learned_potential_A": [[-10.59, 3.06, 6.96], [-10.59, 0.0, 8.52], [-7.95, 1.53, 8.36], [-10.6, 3.06, 10.03], [-7.95, 1.53, 11.55], [-10.6, -0.0, 13.12], [-10.6, 3.06, 13.12], [-7.95, 1.53, 14.68], [-10.6, 3.06, 16.26], [-10.6, -0.0, 17.83], [-7.95, 1.53, 17.83], [-10.6, 3.06, 19.4], [-7.95, 1.53, 20.98], [-10.6, -0.0, 22.54], [-10.6, 3.06, 22.54], [-7.93, 1.52, 24.05], [-10.57, 2.6, 25.59], [-10.59, -0.06, 28.17], [-7.95, 1.59, 27.24], [-10.43, 3.37, 28.46], [-5.29, 3.06, 6.96], [-5.29, 0.0, 8.52], [-2.65, 1.53, 8.36], [-5.3, 3.06, 10.03], [-2.65, 1.53, 11.55], [-5.3, -0.0, 13.12], [-5.3, 3.06, 13.12], [-2.65, 1.53, 14.68], [-5.3, 3.06, 16.26], [-5.3, -0.0, 17.83], [-2.65, 1.53, 17.83], [-5.3, 3.06, 19.4], [-2.65, 1.53, 20.98], [-5.3, -0.0, 22.54], [-5.3, 3.06, 22.54], [-2.5, 1.68, 24.11], [-5.32, 2.66, 25.6], [-5.3, -0.07, 28.14], [-2.81, 1.59, 27.2], [-5.46, 3.37, 28.46], [-7.94, -1.53, 6.96], [-7.94, 4.59, 8.52], [-5.3, 6.12, 8.36], [-7.95, -1.53, 10.03], [-5.3, 6.12, 11.55], [-7.95, 4.59, 13.12], [-7.95, -1.53, 13.12], [-5.3, 6.12, 14.68], [-7.95, -1.53, 16.26], [-7.95, 4.59, 17.83], [-5.3, 6.12, 17.83], [-7.95, -1.53, 19.4], [-5.3, 6.12, 20.98], [-7.95, 4.59, 22.54], [-7.95, -1.53, 22.54], [-5.4, 5.99, 24.12], [-7.94, -1.32, 25.7], [-7.96, 4.67, 26.8], [-5.33, 6.2, 27.25], [-7.95, -1.19, 28.75], [-13.24, -1.53, 6.96], [-13.24, -4.59, 8.52], [-10.59, -3.06, 8.36], [-13.24, -1.53, 10.03], [-10.6, -3.06, 11.55], [0.0, 0.0, 13.12], [-0.0, 3.06, 13.12], [-10.6, -3.06, 14.68], [-0.0, 3.06, 16.26], [0.0, 0.0, 17.83], [-10.6, -3.06, 17.83], [-0.0, 3.06, 19.4], [-10.6, -3.06, 20.98], [0.0, 0.0, 22.54], [-0.0, 3.06, 22.54], [-10.49, -3.19, 24.13], [-12.62, -1.16, 25.61], [-13.18, -4.42, 26.64], [-10.57, -2.97, 27.27], [-0.68, 3.41, 28.49], [-2.64, 7.65, 6.96], [-2.64, 4.59, 8.52], [-13.24, 1.53, 8.36], [-2.65, 7.65, 10.03], [-0.0, 6.12, 11.55], [-2.65, 4.59, 13.12], [-2.65, 7.65, 13.12], [-0.0, 6.12, 14.68], [-2.65, 7.65, 16.26], [-2.65, 4.59, 17.83], [-0.0, 6.12, 17.83], [-2.65, 7.65, 19.4], [-0.0, 6.12, 20.98], [-2.65, 4.59, 22.54], [-2.65, 7.65, 22.54], [-0.17, 6.25, 24.11], [-3.27, 8.0, 25.6], [-2.7, 4.76, 26.69], [-13.09, 1.6, 27.21], [-1.94, 8.03, 28.49], [-12.37, 1.47, 50.64], [-1.34, 8.34, 50.19], [-1.34, 6.05, 48.12], [-12.38, 3.76, 48.14], [-12.37, 1.46, 48.18], [-1.34, 8.35, 46.08], [-3.54, 1.46, 45.52], [-1.34, 8.35, 43.22], [-12.37, 1.46, 42.66], [-12.37, 3.76, 40.62], [-1.34, 6.05, 40.62], [-1.34, 8.35, 40.62], [-12.37, 1.46, 38.58], [-1.34, 8.35, 38.02], [-12.37, 1.46, 35.71], [-1.34, 8.35, 35.15], [-1.38, 6.07, 33.12], [-12.36, 3.76, 33.13], [-12.4, 1.47, 33.08], [-1.31, 8.4, 31.12], [-3.26, 1.54, 30.52], [-12.37, -3.12, 50.64], [-1.34, 3.75, 50.19], [-1.34, 1.46, 48.12], [-12.38, -0.83, 48.14], [-12.37, -3.13, 48.18], [-1.34, 3.76, 46.08], [-3.54, 6.05, 45.52], [-1.34, 3.76, 43.22], [-12.37, -3.13, 42.66], [-12.37, -0.83, 40.62], [-1.34, 1.46, 40.62], [-1.34, 3.76, 40.62], [-12.37, -3.13, 38.58], [-1.34, 3.76, 38.02], [-12.37, -3.13, 35.71], [-1.34, 3.76, 35.15], [-1.3, 1.47, 33.11], [-12.39, -0.83, 33.05], [-12.34, -3.12, 33.1], [-1.38, 3.82, 31.11], [-3.9, 6.0, 30.45], [-3.54, 6.06, 50.64], [-5.76, -0.83, 50.19], [-5.75, 6.05, 48.12], [-3.55, -0.83, 48.14], [-3.54, 6.05, 48.18], [-5.75, -0.83, 46.08], [-7.96, 1.46, 45.52], [-5.75, -0.83, 43.22], [-3.54, 6.05, 42.66], [-3.54, -0.83, 40.62], [-5.75, 6.05, 40.62], [-5.75, -0.83, 40.62], [-3.54, 6.05, 38.58], [-5.75, -0.83, 38.02], [-3.54, 6.05, 35.71], [-5.75, -0.83, 35.15], [-5.76, 6.07, 33.2], [-3.55, -0.82, 33.06], [-3.58, 6.06, 33.11], [-5.78, -0.81, 31.01], [-7.94, 1.63, 30.54], [-3.54, 1.47, 50.64], [-5.76, 3.75, 50.19], [-5.75, 1.46, 48.12], [-3.55, 3.76, 48.14], [-3.54, 1.46, 48.18], [-5.75, 3.76, 46.08], [-7.96, 6.05, 45.52], [-5.75, 3.76, 43.22], [-3.54, 1.46, 42.66], [-3.54, 3.76, 40.62], [-5.75, 1.46, 40.62], [-5.75, 3.76, 40.62], [-3.54, 1.46, 38.58], [-5.75, 3.76, 38.02], [-3.54, 1.46, 35.71], [-5.75, 3.76, 35.15], [-5.73, 1.44, 33.06], [-3.55, 3.76, 33.13], [-3.52, 1.47, 33.09], [-5.79, 3.75, 31.16], [-7.97, 5.7, 30.68], [-7.96, 6.06, 50.64], [-10.17, -0.83, 50.19], [-10.17, -3.13, 48.12], [-7.96, -0.83, 48.14], [-7.96, 6.05, 48.18], [-10.17, -0.83, 46.08], [-12.37, 1.46, 45.52], [-10.17, -0.83, 43.22], [-7.96, 6.05, 42.66], [-7.96, -0.83, 40.62], [-10.17, -3.13, 40.62], [-10.17, -0.83, 40.62], [-7.96, 6.05, 38.58], [-10.17, -0.83, 38.02], [-7.96, 6.05, 35.71], [-10.17, -0.83, 35.15], [-10.15, -3.09, 33.2], [-7.95, -0.83, 33.01], [-7.96, 6.01, 33.07], [-10.13, -0.83, 31.01], [-12.67, 1.54, 30.52], [-7.96, 1.47, 50.64], [-10.17, 3.75, 50.19], [-10.17, 1.46, 48.12], [-7.96, 3.76, 48.14], [-7.96, 1.46, 48.18], [-10.17, 3.76, 46.08], [-12.37, -3.13, 45.52], [-10.17, 3.76, 43.22], [-7.96, 1.46, 42.66], [-7.96, 3.76, 40.62], [-10.17, 1.46, 40.62], [-10.17, 3.76, 40.62], [-7.96, 1.46, 38.58], [-10.17, 3.76, 38.02], [-7.96, 1.46, 35.71], [-10.17, 3.76, 35.15], [-10.18, 1.41, 33.05], [-7.97, 3.72, 33.24], [-7.96, 1.46, 33.12], [-10.13, 3.74, 31.16], [-12.0, -3.2, 30.46]], "relaxed_positions_A": [[-10.59, 3.06, 6.96], [-10.59, 0.0, 8.52], [-7.95, 1.53, 8.36], [-10.6, 3.06, 10.03], [-7.95, 1.53, 11.55], [-10.6, 0.0, 13.12], [-10.6, 3.06, 13.12], [-7.95, 1.53, 14.68], [-10.6, 3.06, 16.26], [-10.6, 0.0, 17.83], [-7.95, 1.53, 17.83], [-10.6, 3.06, 19.4], [-7.95, 1.53, 20.98], [-10.6, 0.0, 22.54], [-10.6, 3.06, 22.54], [-7.93, 1.52, 24.06], [-10.58, 2.6, 25.61], [-10.59, -0.06, 28.18], [-7.95, 1.59, 27.25], [-10.44, 3.36, 28.48], [-5.29, 3.06, 6.96], [-5.29, 0.0, 8.52], [-2.65, 1.53, 8.36], [-5.3, 3.06, 10.03], [-2.65, 1.53, 11.55], [-5.3, 0.0, 13.12], [-5.3, 3.06, 13.12], [-2.65, 1.53, 14.68], [-5.3, 3.06, 16.26], [-5.3, 0.0, 17.83], [-2.65, 1.53, 17.83], [-5.3, 3.06, 19.4], [-2.65, 1.53, 20.98], [-5.3, 0.0, 22.54], [-5.3, 3.06, 22.54], [-2.49, 1.68, 24.12], [-5.32, 2.65, 25.62], [-5.3, -0.06, 28.16], [-2.8, 1.59, 27.22], [-5.46, 3.37, 28.49], [-7.94, -1.53, 6.96], [-7.94, 4.59, 8.52], [-5.3, 6.12, 8.36], [-7.95, -1.53, 10.03], [-5.3, 6.12, 11.55], [-7.95, 4.59, 13.12], [-7.95, -1.53, 13.12], [-5.3, 6.12, 14.68], [-7.95, -1.53, 16.26], [-7.95, 4.59, 17.83], [-5.3, 6.12, 17.83], [-7.95, -1.53, 19.4], [-5.3, 6.12, 20.98], [-7.95, 4.59, 22.54], [-7.95, -1.53, 22.54], [-5.39, 5.99, 24.14], [-7.95, -1.32, 25.72], [-7.96, 4.67, 26.8], [-5.32, 6.19, 27.26], [-7.95, -1.19, 28.78], [-13.24, -1.53, 6.96], [-13.24, -4.59, 8.52], [-10.59, -3.06, 8.36], [-13.24, -1.53, 10.03], [-10.6, -3.06, 11.55], [0.0, 0.0, 13.12], [0.0, 3.06, 13.12], [-10.6, -3.06, 14.68], [0.0, 3.06, 16.26], [0.0, 0.0, 17.83], [-10.6, -3.06, 17.83], [0.0, 3.06, 19.4], [-10.6, -3.06, 20.98], [0.0, 0.0, 22.54], [0.0, 3.06, 22.54], [-10.5, -3.19, 24.14], [-12.63, -1.16, 25.62], [-13.2, -4.42, 26.66], [-10.59, -2.98, 27.27], [-0.68, 3.41, 28.53], [-2.64, 7.65, 6.96], [-2.64, 4.59, 8.52], [-13.24, 1.53, 8.36], [-2.65, 7.65, 10.03], [0.0, 6.12, 11.55], [-2.65, 4.59, 13.12], [-2.65, 7.65, 13.12], [0.0, 6.12, 14.68], [-2.65, 7.65, 16.26], [-2.65, 4.59, 17.83], [0.0, 6.12, 17.83], [-2.65, 7.65, 19.4], [0.0, 6.12, 20.98], [-2.65, 4.59, 22.54], [-2.65, 7.65, 22.54], [-0.17, 6.26, 24.12], [-3.27, 8.01, 25.62], [-2.69, 4.76, 26.7], [-13.09, 1.59, 27.22], [-1.95, 8.02, 28.52], [-12.37, 1.47, 50.68], [-1.34, 8.34, 50.23], [-1.34, 6.05, 48.16], [-12.38, 3.76, 48.18], [-12.37, 1.46, 48.22], [-1.33, 8.34, 46.12], [-3.54, 1.46, 45.56], [-1.33, 8.34, 43.26], [-12.37, 1.46, 42.7], [-12.37, 3.76, 40.66], [-1.33, 6.05, 40.66], [-1.33, 8.34, 40.66], [-12.37, 1.46, 38.61], [-1.33, 8.34, 38.06], [-12.37, 1.46, 35.75], [-1.33, 8.34, 35.19], [-1.37, 6.06, 33.16], [-12.36, 3.76, 33.16], [-12.4, 1.47, 33.1], [-1.3, 8.4, 31.15], [-3.25, 1.54, 30.56], [-12.37, -3.12, 50.68], [-1.34, 3.75, 50.23], [-1.34, 1.46, 48.16], [-12.38, -0.83, 48.18], [-12.37, -3.13, 48.22], [-1.33, 3.76, 46.12], [-3.54, 6.05, 45.56], [-1.33, 3.76, 43.26], [-12.37, -3.13, 42.7], [-12.37, -0.83, 40.66], [-1.33, 1.46, 40.66], [-1.33, 3.76, 40.66], [-12.37, -3.13, 38.61], [-1.33, 3.76, 38.06], [-12.37, -3.13, 35.75], [-1.33, 3.76, 35.19], [-1.3, 1.47, 33.15], [-12.39, -0.83, 33.08], [-12.34, -3.12, 33.13], [-1.38, 3.81, 31.15], [-3.9, 5.99, 30.5], [-3.54, 6.06, 50.68], [-5.76, -0.84, 50.23], [-5.75, 6.05, 48.16], [-3.54, -0.83, 48.18], [-3.54, 6.05, 48.22], [-5.75, -0.83, 46.12], [-7.96, 1.46, 45.56], [-5.75, -0.83, 43.26], [-3.54, 6.05, 42.7], [-3.54, -0.83, 40.66], [-5.75, 6.05, 40.66], [-5.75, -0.83, 40.66], [-3.54, 6.05, 38.61], [-5.75, -0.83, 38.06], [-3.54, 6.05, 35.75], [-5.75, -0.83, 35.19], [-5.76, 6.07, 33.24], [-3.54, -0.82, 33.09], [-3.58, 6.06, 33.14], [-5.78, -0.81, 31.04], [-7.94, 1.63, 30.57], [-3.54, 1.47, 50.68], [-5.76, 3.75, 50.23], [-5.75, 1.46, 48.16], [-3.54, 3.76, 48.18], [-3.54, 1.46, 48.22], [-5.75, 3.76, 46.12], [-7.96, 6.05, 45.56], [-5.75, 3.76, 43.26], [-3.54, 1.46, 42.7], [-3.54, 3.76, 40.66], [-5.75, 1.46, 40.66], [-5.75, 3.76, 40.66], [-3.54, 1.46, 38.61], [-5.75, 3.76, 38.06], [-3.54, 1.46, 35.75], [-5.75, 3.76, 35.19], [-5.73, 1.44, 33.1], [-3.54, 3.76, 33.16], [-3.52, 1.47, 33.11], [-5.79, 3.75, 31.2], [-7.96, 5.69, 30.71], [-7.96, 6.06, 50.68], [-10.17, -0.84, 50.23], [-10.17, -3.13, 48.16], [-7.96, -0.83, 48.18], [-7.96, 6.05, 48.22], [-10.17, -0.83, 46.12], [-12.37, 1.46, 45.56], [-10.17, -0.83, 43.26], [-7.96, 6.05, 42.7], [-7.96, -0.83, 40.66], [-10.17, -3.13, 40.66], [-10.17, -0.83, 40.66], [-7.96, 6.05, 38.61], [-10.17, -0.83, 38.06], [-7.96, 6.05, 35.75], [-10.17, -0.83, 35.19], [-10.15, -3.09, 33.24], [-7.95, -0.83, 33.05], [-7.96, 6.02, 33.1], [-10.13, -0.83, 31.05], [-12.67, 1.54, 30.56], [-7.96, 1.47, 50.68], [-10.17, 3.75, 50.23], [-10.17, 1.46, 48.16], [-7.96, 3.76, 48.18], [-7.96, 1.46, 48.22], [-10.17, 3.76, 46.12], [-12.37, -3.13, 45.56], [-10.17, 3.76, 43.26], [-7.96, 1.46, 42.7], [-7.96, 3.76, 40.66], [-10.17, 1.46, 40.66], [-10.17, 3.76, 40.66], [-7.96, 1.46, 38.61], [-10.17, 3.76, 38.06], [-7.96, 1.46, 35.75], [-10.17, 3.76, 35.19], [-10.18, 1.42, 33.09], [-7.96, 3.72, 33.28], [-7.96, 1.45, 33.15], [-10.13, 3.74, 31.19], [-12.0, -3.21, 30.5]], "largest_force_eV_per_A": 0.04}, "run_times": ["structure search with the learned potential PET-MAD and D3 (226 atoms): 396 s on 16 vCPUs (AMD EPYC).", "r²SCAN+rVV10 potentials and edges of a bulk crystal in our DFT code, 2 runs (7 to 8 atoms): 5 to 9 s each on 16 vCPUs (AMD EPYC).", "HSE06 band edges of a bulk crystal in our DFT code, 2 runs (7 to 8 atoms): 6 to 10 s each on 16 vCPUs (AMD EPYC).", "r²SCAN+rVV10 relaxation of a slab in our DFT code, 3 runs (100 to 226 atoms): 55 to 1,058 s each on 16 vCPUs (Intel Xeon).", "r²SCAN+rVV10 single point of a slab in our DFT code (226 atoms): 232 s on 60 vCPUs (Intel Xeon).", "r²SCAN+rVV10 single point of a slab in our DFT code, 2 runs (100 to 126 atoms): 122 to 240 s each on 16 vCPUs (Intel Xeon)."]}